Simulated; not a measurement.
{"formula": "Hf3Ru4Sb", "space_group": "R-3m", "property": "Bader charges", "method": {"name": "r²SCAN, with Bader's analysis of the density", "program": "our DFT code", "known_error": "In our tests on over 100 crystals, our DFT code's and VASP's mean charges of an element differed by 0.01 e in the median, and by about 0.3 e at most, in perchlorates, where our DFT code's match a calculation with all the electrons."}, "notes": ["Sites are numbered by element in the order of the structure's list, and are given only where an element's atoms differ by 0.05 e or more.", "A Bader charge is not an oxidation state: in a salt it's usually smaller, and in an alloy it also counts how the atoms share the space.", "Our own script averages the atoms' charges, and gives any maximum of the density on a bond between two like atoms of a non-metal or metalloid to those atoms.", "Electrons between the atoms, as in an electride, count as an atom's unless the density has a maximum there.", "The values leave out spin–orbit coupling.", "The remaining notes are on the crystal's structure and ground state.", "The magnetic orders were compared without spin–orbit coupling, which is strong on Ru, and can change which is lowest."], "caution": "The crystal's structure or ground state is in some doubt; see the notes after the results.", "values": {"mean_charges_e": {"Hf": 1.62, "Ru": -1.21, "Sb": -0.02}, "charges_of_unlike_sites_e": {"Ru1": -1.11, "Ru2": -1.3}, "mean_basin_volumes_Å3": {"Hf": 12.6, "Ru": 19.4, "Sb": 18.9}}, "structure": {"cell": {"a": 4.548, "c": 22.47}, "sites": [["Hf", "3a", 0, 0, 0], ["Hf", "6c", 0, 0, 0.2487], ["Ru", "6c", 0, 0, 0.1225], ["Ru", "6c", 0, 0, 0.3737], ["Sb", "3b", 0, 0, 0.5]], "relaxed_in": "r²SCAN", "starting_structure": "a guess, made by putting other elements into another crystal's structure, and relaxing or resizing it with learned potentials"}, "ground_state": {"method": "r²SCAN", "program": "our DFT code", "energy_above_hull_meV_per_atom": 37, "magnetic_order": "ferromagnetic"}, "notes_on_the_results": {"notes": ["The remaining notes are on the crystal's structure and ground state.", "DFT often gives a metal weak moments that the real one lacks, so this one's may not be real."]}, "run_times": {"this_property": ["Our DFT code, r²SCAN single point with Bader charges (8 atoms, 864 k-points, spin-polarised): 35 s on 16 vCPUs (AMD EPYC)."]}}